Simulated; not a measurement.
{"material": "amorphous Al₅₆Mg₂₅Si₁₁Ti₈ oxide", "family": "silicate, aluminate and oxynitride glasses", "design": {"Al": 56, "Mg": 25, "Sr": 0, "La": 0, "Y": 0, "Sc": 0, "Ta": 0, "Ti": 8, "nitrogen": 0}, "nominal_atomic_percent": {"Al": 22.67, "Mg": 10.12, "Si": 4.45, "Ti": 3.24, "O": 59.51}, "method": "One small cell of this glass, which a learned potential quenched from the melt. r²SCAN in the DFT code relaxed the atoms without spin, in a cell whose volume the potential had set, and HSE06 was run on the result. A gap lies between a cell's highest filled and lowest empty levels at Γ, so tail and defect states count. The formation energy is from the elements' crystals and O₂ and N₂ molecules, with no correction. The quench is many orders of magnitude faster than any real melt's, and the glass has no hydrogen or pores, so a deposited film may be denser or lighter. This composition may crystallise or unmix when it is really melted.", "check_against_measurements": "None of these values has been checked against measurements.", "atoms_in_the_cell": {"Al": 18, "Mg": 8, "O": 47, "Si": 4, "Ti": 2}, "shows_crystalline_order": false, "formation_energy_ev_per_atom": -3.04, "r2scan_gap_ev": 3.106, "hse06_gap_ev": 4.51, "relaxation": {"converged": true, "steps": 6, "energy_change_ev": -0.074, "largest_force_left_ev_per_angstrom": 0.039}, "structure_from_the_learned_potential": {"cubic_cell_side_angstrom": 9.833, "positions_angstrom": {"Al": [[0.045, 7.265, 6.898], [1.013, 5.71, 4.984], [8.927, 6.004, 0.08], [3.247, 8.103, 5.651], [0.533, 0.331, 8.036], [3.736, 3.175, 1.781], [3.419, 1.349, 6.784], [7.846, 3.69, 2.487], [1.717, 4.571, 9.527], [7.99, 5.955, 4.143], [2.426, 9.809, 0.689], [0.735, 3.088, 6.967], [3.013, 3.802, 4.731], [6.668, 0.648, 1.315], [9.654, 1.122, 2.377], [0.907, 4.094, 2.556], [4.857, 8.345, 7.819], [4.2, 5.401, 7.365]], "Mg": [[6.438, 8.44, 5.079], [0.477, 8.994, 4.746], [1.703, 7.003, 2.048], [7.092, 6.408, 7.249], [5.622, 2.452, 3.719], [7.424, 0.317, 7.646], [8.826, 2.857, 9.617], [5.862, 5.146, 0.34]], "O": [[3.107, 8.383, 1.564], [7.897, 4.563, 0.529], [6.223, 1.094, 9.444], [3.93, 9.499, 6.765], [3.596, 2.114, 5.189], [4.262, 4.063, 3.285], [1.414, 9.318, 9.24], [9.458, 0.917, 4.139], [9.431, 2.782, 1.824], [1.672, 1.544, 7.191], [7.246, 0.588, 5.595], [7.526, 2.845, 4.237], [8.268, 7.33, 0.999], [6.512, 8.377, 7.18], [7.746, 7.746, 3.614], [0.466, 3.709, 8.602], [9.093, 2.482, 6.278], [9.189, 4.843, 3.24], [3.927, 7.107, 7.026], [4.055, 1.616, 2.667], [1.507, 0.71, 2.069], [1.535, 4.239, 5.846], [2.172, 3.768, 1.231], [6.76, 2.245, 2.018], [8.344, 9.828, 1.822], [8.927, 1.101, 8.695], [3.568, 1.179, 0.137], [9.223, 6.272, 5.494], [1.591, 7.222, 5.814], [2.973, 4.896, 8.456], [8.938, 6.497, 8.176], [4.555, 2.234, 7.76], [5.719, 9.147, 1.937], [0.284, 8.154, 2.855], [2.394, 9.446, 4.628], [1.771, 2.887, 3.636], [4.522, 7.545, 4.44], [4.863, 3.356, 0.417], [4.853, 8.21, 9.508], [1.832, 5.527, 3.441], [4.963, 6.474, 1.739], [0.79, 5.808, 0.631], [6.603, 6.201, 5.305], [4.181, 4.905, 5.579], [9.741, 9.012, 6.77], [5.757, 5.436, 8.216], [6.713, 5.044, 3.126]], "Si": [[8.324, 1.722, 5.088], [4.725, 8.026, 1.276], [4.813, 1.977, 9.315], [8.583, 8.216, 2.284]], "Ti": [[5.161, 5.787, 4.039], [2.608, 1.171, 3.648]]}}, "structure_relaxed_by_dft": {"cubic_cell_side_angstrom": 9.833, "positions_angstrom": {"Al": [[0.051, 7.275, 6.902], [1.011, 5.714, 4.98], [8.937, 6.001, 0.084], [3.263, 8.121, 5.673], [0.526, 0.332, 8.033], [3.728, 3.178, 1.764], [3.428, 1.361, 6.776], [7.847, 3.685, 2.493], [1.721, 4.571, 9.509], [7.975, 5.95, 4.14], [2.411, 9.797, 0.67], [0.758, 3.092, 6.966], [3.02, 3.814, 4.714], [6.648, 0.653, 1.322], [9.649, 1.108, 2.388], [0.898, 4.086, 2.541], [4.863, 8.333, 7.835], [4.217, 5.407, 7.369]], "Mg": [[6.467, 8.434, 5.115], [0.491, 8.993, 4.745], [1.698, 7.002, 2.029], [7.098, 6.397, 7.251], [5.611, 2.503, 3.737], [7.406, 0.3, 7.675], [8.826, 2.858, 9.592], [5.868, 5.142, 0.339]], "O": [[3.103, 8.38, 1.554], [7.895, 4.562, 0.52], [6.202, 1.078, 9.447], [3.944, 9.51, 6.786], [3.62, 2.132, 5.179], [4.25, 4.056, 3.272], [1.391, 9.292, 9.232], [9.447, 0.91, 4.145], [9.419, 2.769, 1.826], [1.683, 1.546, 7.204], [7.264, 0.597, 5.643], [7.522, 2.832, 4.247], [8.269, 7.308, 1.017], [6.52, 8.363, 7.196], [7.742, 7.755, 3.616], [0.459, 3.718, 8.596], [9.121, 2.496, 6.266], [9.18, 4.838, 3.241], [3.928, 7.109, 7.031], [4.053, 1.601, 2.654], [1.504, 0.723, 2.06], [1.556, 4.245, 5.835], [2.166, 3.76, 1.218], [6.738, 2.252, 2.024], [8.336, 9.822, 1.814], [8.917, 1.105, 8.678], [3.552, 1.167, 0.116], [9.216, 6.277, 5.492], [1.596, 7.225, 5.811], [2.965, 4.886, 8.421], [8.946, 6.512, 8.182], [4.559, 2.253, 7.756], [5.697, 9.157, 1.936], [0.286, 8.149, 2.851], [2.415, 9.471, 4.645], [1.773, 2.88, 3.636], [4.534, 7.557, 4.459], [4.855, 3.35, 0.408], [4.873, 8.161, 9.522], [1.823, 5.514, 3.434], [4.968, 6.478, 1.777], [0.788, 5.793, 0.635], [6.592, 6.218, 5.297], [4.194, 4.929, 5.556], [9.741, 9.017, 6.756], [5.768, 5.432, 8.218], [6.704, 5.04, 3.134]], "Si": [[8.325, 1.725, 5.108], [4.718, 8.018, 1.284], [4.801, 1.97, 9.312], [8.586, 8.208, 2.285]], "Ti": [[5.144, 5.817, 4.032], [2.618, 1.178, 3.632]]}}, "run_times": ["a learned potential's quench at 7 K/ps in LAMMPS, 4 melts to a run, 4 runs (398 to 402 atoms): 4,124 to 4,198 s each on 4 vCPUs (AMD EPYC).", "a learned potential's quench of 6 small cells in LAMMPS (79 atoms): 219 s on 4 vCPUs (AMD EPYC).", "r²SCAN relaxation, 6 runs (79 atoms): 30 to 58 s each on 16 vCPUs (AMD EPYC, Intel Xeon).", "r²SCAN single point, 6 runs (79 atoms): 7 to 17 s each on 16 vCPUs (AMD EPYC, Intel Xeon).", "HSE06 single point, 6 runs (79 atoms): 14 to 39 s each on 16 vCPUs (AMD EPYC, Intel Xeon)."]}